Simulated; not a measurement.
{"formula": "Ba4GdSbO8", "space_group": "Cmmm", "property": "magnetic ground state among collinear orders", "method": {"name": "r²SCAN", "program": "dft", "known_error": "On compounds whose moments are Gd's in our tests, it told rightly whether a magnet has a net moment or is an antiferromagnet in 74 of 88, and gave a net moment to 14 of the 68 antiferromagnets. Its competing phases and elements may have used any of our builds. Put on one zero, their energies agreed within 0.13 meV per atom in nine of ten, but about one magnetic run in fifty ended in another state."}, "notes": ["The moments are spins alone, and a site's is that within a sphere whose radius is about 0.4 of its atom's shortest bond.", "The values with spin–orbit coupling rest on a further run, with no atom moved and the spins started along c. All the others leave it out.", "The gap in r²SCAN is typically 20 to 30% too narrow, by our tests."], "caution": "Some of these results are doubtful; see the notes after them.", "structure": {"cell": {"a": 5.972, "b": 13.518, "c": 6.008}, "sites": [["Ba", "4i", 0, 0.3533, 0], ["Ba", "4j", 0, 0.1486, 0.5], ["Gd", "2a", 0, 0, 0], ["Sb", "2c", 0.5, 0, 0.5], ["O", "4i", 0, 0.1681, 0], ["O", "4j", 0, 0.3493, 0.5], ["O", "8o", 0.2633, 0, 0.2693]], "relaxed_in": "r²SCAN", "starting_structure": "a guess, made by putting other elements into another crystal's structure, and relaxing or resizing it with learned potentials"}, "values": {"magnetic_order": "ferromagnetic", "kind_of_order_is_decided_in_this_method": false, "net_moment_μB_per_formula_unit": 7.0, "magnetisation_T": 0.34, "site_moments_μB": {"Gd": 6.82}, "with_spin_orbit": {"sizes_of_spin_moments_μB": {"Gd": 6.8}, "net_spin_moment_μB_per_formula_unit": 6.97}, "without_it_on_the_same_k_points": {"sizes_of_spin_moments_μB": {"Gd": 6.83}, "net_spin_moment_μB_per_formula_unit": 7.0}, "list_of_orders": [{"order": "spins opposed in all of the Gd–Gd pairs at 5.97 Å, all at 6.01 Å and half at 7.39 Å", "energy_meV_per_magnetic_atom": -0.1}, {"order": "spins opposed in none of the Gd–Gd pairs at 5.97 Å, all at 6.01 Å and all at 7.39 Å", "energy_meV_per_magnetic_atom": 0.0}, {"order": "spins opposed in none of the Gd–Gd pairs at 5.97 Å, all at 6.01 Å and none at 7.39 Å", "energy_meV_per_magnetic_atom": 0.0}, {"order": "spins opposed in all of the Gd–Gd pairs at 5.97 Å, none at 6.01 Å and half at 7.39 Å", "energy_meV_per_magnetic_atom": 0.0}, {"order": "parallel spins", "energy_meV_per_magnetic_atom": 0}]}, "ground_state": {"method": "r²SCAN", "program": "dft", "energy_above_hull_meV_per_atom": 0}, "notes_on_the_results": {"notes": ["By their coarse meshes of k-points, the list's energies can be several meV off.", "The lowest orders that were compared lie within 1 meV per magnetic atom of each other, so in this method the crystal would order only below about 10 K, if at all, unless other pairs of spins couple more strongly.", "The magnetic order is undecided, since the lowest states are too close to rank with confidence. One of them has opposed spins and no net moment, and the values are for another.", "No state is clearly lower than this one, of those found from six collinear starts. The list's distances and energies, per Gd, are from rougher runs with fewer k-points, on the structure relaxed from parallel spins. With the full k-points, and relaxed only where that promised a gain, the best other state lies 0.1 meV per Gd lower. That is so slight that parallel spins are shown by convention. The gap depends on the order: in r²SCAN and on the same k-points, another state, with opposed spins and no net moment, has a gap that is 0.05 eV wider. The list leaves out further states, from 0.0 up."]}}